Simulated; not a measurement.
{"formula": "Sr7Y6F31", "space_group": "R3", "property": "orbital make-up of the electronic states", "method": {"name": "r²SCAN, with Löwdin's projections of the states", "program": "our DFT code", "known_error": "In our tests on 61 crystals, our DFT code and VASP agreed within 0.05 eV on a centre and 1 point on a share nine times in ten, but another choice of orbitals often changes a share by 10 to 60% of itself, and typically moves a centre by 0.1 eV, or by 0.3 for an early metal's d and 0.7 for a metal's p."}, "notes": ["Our DFT code projects the states on free atoms' orbitals, made orthogonal by Löwdin's method, and our own script averages over energy, so counts and shares are approximate.", "A shell's centre is the mean energy of the middle 80% of its filled states, over all its element's atoms, and its marks are the means around their 10% and 90% points. Its count includes its share of the bonds, so a formally empty shell has one too.", "What a shell has below the lowest energy that is counted, as in the 2s bands of N, O and F, is left out, so its count can be short.", "Energies are from the valence-band top, and states are counted down to −12 eV. A shell may have gaps between its marks, so its centre is a mean and needn't be a level. Weight in a distant band can pull a mark far out, and the centre too.", "The shares of the highest filled and the lowest empty state are means over any states that are degenerate with them. Those within 0.3 eV can differ, since a flatter band nearby can outweigh that state.", "The rest of the states lies in shells that aren't named, such as most elements' outer s, or in no orbital, as between the atoms. Most metals' empty p shells aren't projected on, so their neighbours' counts and shares take in part of that weight.", "The empty d shell of Sr is projected on for the shares, and not for the counts.", "The d shells of Sr and Y are wide enough to take in part of the neighbours' states, so their weight in the filled states can be too high.", "The remaining notes are on the crystal's structure and ground state.", "r²SCAN can choose the wrong magnetic order, or give one to a crystal that really has none."], "caution": "The crystal's structure or ground state is in some doubt; see the notes after the results.", "values": {"filled_shells": {"Y 4d": {"electrons_per_atom": 1.0, "centre_eV": -8.51, "lower_mark_eV": -9.4, "upper_mark_eV": -3.5}, "F 2p": {"electrons_per_atom": 5.7, "centre_eV": -7.87, "lower_mark_eV": -9.1, "upper_mark_eV": -7.0}}, "shares_within_0.3_eV_of_the_valence_band_top_percent": {"Y 4d": 62, "F 2p": 9, "Sr 4d": 2, "the rest": 27}, "shares_within_0.3_eV_of_the_conduction_band_bottom_percent": {"Y 4d": 67, "F 2p": 7, "Sr 4d": 2, "the rest": 24}, "shares_of_the_highest_filled_state_percent": {"Y 4d": 64, "F 2p": 9, "Sr 4d": 3, "the rest": 25}, "shares_of_the_lowest_empty_state_percent": {"Y 4d": 62, "F 2p": 6, "Sr 4d": 2, "the rest": 30}}, "structure": {"cell": {"a": 14.385, "c": 9.89}, "sites": [["Sr", "3a", 0, 0, 0], ["Sr", "9b", 0.0097, 0.5752, 0.6802], ["Sr", "9b", 0.1007, 0.3427, 0.6718], ["Y", "9b", 0.0512, 0.1784, 0.3293], ["Y", "9b", 0.1827, 0.1302, 0.6896], ["F", "3a", 0, 0, 0.4016], ["F", "9b", 0.0208, 0.5776, 0.9317], ["F", "9b", 0.0288, 0.6035, 0.4287], ["F", "9b", 0.0407, 0.1441, 0.7699], ["F", "9b", 0.0512, 0.8382, 0.5096], ["F", "9b", 0.0508, 0.185, 0.0941], ["F", "9b", 0.0906, 0.3624, 0.9231], ["F", "9b", 0.1081, 0.3532, 0.4192], ["F", "9b", 0.1525, 0.1092, 0.2484], ["F", "9b", 0.1718, 0.4542, 0.1748], ["F", "9b", 0.1878, 0.1362, 0.9245]], "relaxed_in": "r²SCAN", "starting_structure": "a guess, made by putting other elements into another crystal's structure, and relaxing or resizing it with learned potentials"}, "ground_state": {"method": "r²SCAN", "program": "our DFT code", "energy_above_hull_meV_per_atom": 11, "magnetic_order": "antiferromagnetic"}, "notes_on_the_results": {"notes": ["The remaining notes are on the crystal's structure and ground state.", "The crystal's relaxation moved far from the starting structure.", "Each spin is spread over several atoms or lies between them. The spin density's absolute value adds up to 1.03 μB per formula unit, and the moments within atomic spheres, without their signs, to 0.29. The state that counts as parallel spins has a net moment of 1.00 μB per formula unit.", "Where a spin is spread over several atoms, as here, the gap in r²SCAN was typically about half of HSE06's in our tests."]}, "run_times": {"this_property": ["Our DFT code, r²SCAN single point with density of states, 2 runs (88 atoms, 3×3×3 k-mesh, 6×6×6 k-mesh for the density of states, spin-polarised): 15 to 25 min each on 16 vCPUs (Intel Xeon).", "Of these, the runs added for the analysis of the shells (methods run: r²SCAN) used 3.9 vCPU-hours.", "Of these, the runs added for the analysis of the band edges (methods run: r²SCAN) used 6.7 vCPU-hours.", "A calculation may also rest on runs that weren't added for it."]}}